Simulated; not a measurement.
{"material": "amorphous Si₈₅Al₁₀Mg₅ oxide", "family": "silicate, aluminate and oxynitride glasses", "design": {"Al": 10, "Mg": 5, "Sr": 0, "La": 0, "Y": 0, "Sc": 0, "Ta": 0, "Ti": 0, "nitrogen": 0}, "nominal_atomic_percent": {"Si": 29.31, "Al": 3.45, "Mg": 1.72, "O": 65.52}, "method": "One small cell of this glass, which a learned potential quenched from the melt. r²SCAN in the DFT code relaxed the atoms without spin, in a cell whose volume the potential had set, and HSE06 was run on the result. A gap lies between a cell's highest filled and lowest empty levels at Γ, so tail and defect states count. The formation energy is from the elements' crystals and O₂ and N₂ molecules, with no correction. The quench is many orders of magnitude faster than any real melt's, and the glass has no hydrogen or pores, so a deposited film may be denser or lighter. This composition may crystallise or unmix when it is really melted.", "check_against_measurements": "None of these values has been checked against measurements.", "atoms_in_the_cell": {"Al": 2, "Mg": 1, "O": 52, "Si": 24}, "shows_crystalline_order": false, "formation_energy_ev_per_atom": -2.943, "r2scan_gap_ev": 5.384, "hse06_gap_ev": 6.477, "relaxation": {"converged": true, "steps": 9, "energy_change_ev": -0.075, "largest_force_left_ev_per_angstrom": 0.055}, "structure_from_the_learned_potential": {"cubic_cell_side_angstrom": 10.553, "positions_angstrom": {"Al": [[9.578, 10.519, 5.99], [5.838, 6.306, 5.386]], "Mg": [[7.841, 10.498, 8.032]], "O": [[0.702, 0.361, 3.02], [3.007, 0.425, 1.885], [5.131, 0.349, 0.565], [7.285, 9.092, 3.588], [5.36, 9.345, 5.313], [9.91, 3.699, 8.181], [8.475, 5.946, 7.748], [7.133, 2.968, 3.826], [1.93, 7.252, 5.718], [2.421, 3.321, 8.606], [2.769, 9.669, 5.441], [5.404, 6.763, 3.756], [8.676, 0.547, 2.486], [0.171, 9.271, 5.764], [0.948, 1.394, 0.634], [4.491, 0.573, 6.988], [1.249, 8.307, 3.528], [7.828, 10.109, 5.978], [3.121, 5.486, 4.026], [4.336, 6.235, 6.249], [0.445, 6.643, 1.584], [4.208, 4.884, 9.888], [1.987, 6.208, 10.14], [0.864, 2.549, 6.538], [9.306, 2.557, 0.189], [6.732, 4.882, 5.57], [7.165, 7.561, 5.891], [6.864, 2.95, 1.167], [5.231, 4.456, 2.608], [7.321, 1.166, 9.796], [7.359, 9.555, 0.933], [2.028, 4.88, 6.431], [4.307, 7.561, 9.929], [9.85, 5.631, 9.949], [1.125, 9.234, 1.086], [3.765, 6.31, 1.583], [8.704, 3.245, 5.997], [4.942, 2.696, 8.522], [9.421, 8.537, 2.269], [4.991, 1.914, 2.621], [6.234, 2.36, 6.249], [9.408, 1.072, 7.423], [3.541, 2.822, 6.263], [4.129, 8.708, 7.588], [10.224, 2.695, 2.607], [0.884, 4.108, 0.77], [9.697, 1.219, 4.833], [8.485, 8.659, 8.037], [6.25, 7.164, 8.236], [6.073, 9.565, 9.147], [3.697, 2.511, 0.312], [7.681, 3.978, 9.42]], "Si": [[3.568, 6.239, 10.527], [4.375, 5.786, 2.992], [6.482, 10.432, 10.477], [8.97, 4.837, 8.827], [2.895, 5.968, 5.599], [9.84, 2.612, 6.973], [0.641, 5.657, 0.312], [7.212, 3.385, 5.416], [4.131, 9.712, 6.31], [0.444, 8.158, 2.135], [9.925, 1.25, 3.286], [6.927, 9.079, 5.144], [2.178, 3.386, 6.978], [4.822, 2.143, 6.988], [3.801, 3.366, 9.486], [1.497, 8.67, 5.106], [5.146, 8.224, 8.74], [1.458, 0.191, 1.606], [4.176, 1.36, 1.344], [6.091, 3.109, 2.597], [7.73, 7.361, 7.568], [0.097, 2.731, 1.031], [7.754, 2.692, 10.418], [8.192, 9.558, 2.332]]}}, "structure_relaxed_by_dft": {"cubic_cell_side_angstrom": 10.553, "positions_angstrom": {"Al": [[9.592, 10.517, 5.975], [5.833, 6.305, 5.364]], "Mg": [[7.913, 10.466, 8.081]], "O": [[0.707, 0.354, 3.014], [3.012, 0.389, 1.84], [5.135, 0.414, 0.52], [7.324, 9.089, 3.626], [5.366, 9.349, 5.317], [9.904, 3.68, 8.181], [8.462, 5.918, 7.75], [7.091, 2.935, 3.837], [1.92, 7.255, 5.715], [2.418, 3.366, 8.584], [2.766, 9.662, 5.446], [5.422, 6.765, 3.733], [8.687, 0.542, 2.508], [0.156, 9.262, 5.704], [0.955, 1.421, 0.652], [4.482, 0.57, 6.989], [1.287, 8.308, 3.492], [7.839, 10.114, 6.017], [3.133, 5.51, 4.005], [4.334, 6.232, 6.226], [0.434, 6.666, 1.555], [4.216, 4.879, 9.897], [1.987, 6.189, 10.125], [0.867, 2.554, 6.527], [9.318, 2.594, 0.187], [6.71, 4.87, 5.557], [7.154, 7.56, 5.921], [6.853, 2.916, 1.177], [5.235, 4.465, 2.6], [7.369, 1.133, 9.808], [7.331, 9.552, 0.978], [2.011, 4.889, 6.391], [4.287, 7.562, 9.925], [9.845, 5.614, 9.943], [1.107, 9.25, 1.061], [3.759, 6.323, 1.574], [8.697, 3.242, 5.998], [4.915, 2.666, 8.544], [9.435, 8.55, 2.285], [4.946, 1.928, 2.62], [6.231, 2.366, 6.276], [9.441, 1.064, 7.417], [3.546, 2.843, 6.275], [4.156, 8.705, 7.582], [10.216, 2.695, 2.617], [0.887, 4.129, 0.796], [9.708, 1.234, 4.839], [8.517, 8.627, 8.057], [6.267, 7.153, 8.274], [6.093, 9.545, 9.177], [3.638, 2.529, 0.313], [7.667, 3.965, 9.426]], "Si": [[3.566, 6.231, 10.526], [4.382, 5.799, 2.98], [6.479, 10.43, 10.491], [8.962, 4.817, 8.827], [2.89, 5.976, 5.572], [9.846, 2.608, 6.956], [0.638, 5.663, 0.304], [7.197, 3.38, 5.417], [4.128, 9.708, 6.304], [0.45, 8.174, 2.12], [9.938, 1.25, 3.293], [6.937, 9.082, 5.178], [2.176, 3.409, 6.957], [4.81, 2.143, 6.995], [3.78, 3.373, 9.484], [1.499, 8.661, 5.077], [5.151, 8.213, 8.742], [1.45, 0.192, 1.593], [4.152, 1.379, 1.332], [6.066, 3.104, 2.6], [7.735, 7.351, 7.589], [0.103, 2.749, 1.053], [7.761, 2.686, 10.43], [8.2, 9.561, 2.356]]}}, "run_times": ["a learned potential's quench at 7 K/ps in LAMMPS, 4 melts to a run, 4 runs (400 atoms): 4,120 to 5,383 s each on 4 vCPUs (AMD EPYC).", "a learned potential's quench of 6 small cells in LAMMPS (81 atoms): 218 s on 4 vCPUs (AMD EPYC).", "r²SCAN relaxation, 6 runs (78 to 81 atoms): 13 to 37 s each on 16 vCPUs (AMD EPYC, Intel Xeon).", "r²SCAN single point, 6 runs (78 to 81 atoms): 5 to 16 s each on 16 vCPUs (AMD EPYC, Intel Xeon).", "HSE06 single point, 6 runs (78 to 81 atoms): 12 to 25 s each on 16 vCPUs (AMD EPYC, Intel Xeon)."]}